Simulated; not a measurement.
{"formula": "RaPd2S4", "space_group": "P2_1/m", "property": "orbital make-up of the electronic states", "method": {"name": "r²SCAN, with Löwdin's projections of the states", "program": "our DFT code", "known_error": "In our tests on 61 crystals, our DFT code and VASP agreed within 0.05 eV on a centre and 1 point on a share nine times in ten, but another choice of orbitals often changes a share by 10 to 60% of itself, and typically moves a centre by 0.1 eV, or by 0.3 for an early metal's d and 0.7 for a metal's p."}, "notes": ["Our DFT code projects the states on free atoms' orbitals, made orthogonal by Löwdin's method, and our own script averages over energy, so counts and shares are approximate.", "A shell's centre is the mean energy of the middle 80% of its filled states, over all its element's atoms, and its marks are the means around their 10% and 90% points. Its count includes its share of the bonds, so a formally empty shell has one too.", "Energies are from the valence-band top, and states are counted down to −12 eV, or −17 for S 3p. A shell may have gaps between its marks, so its centre is a mean and needn't be a level. Weight in a distant band can pull a mark far out, and the centre too.", "The shares of the highest filled and the lowest empty state are means over any states that are degenerate with them. Those within 0.3 eV can differ, since a flatter band nearby can outweigh that state.", "The rest of the states lies in shells that aren't named, such as most elements' outer s, or in no orbital, as between the atoms. Most metals' empty p shells aren't projected on, so their neighbours' counts and shares take in part of that weight.", "The empty d shell of Ra is projected on for the shares, and not for the counts.", "The d shell of Ra is wide enough to take in part of the neighbours' states, so its weight in the filled states can be too high.", "The values leave out spin–orbit coupling.", "The remaining notes are on the crystal's structure and ground state.", "Nearly all the compounds of Ra from which the hull is built are copies of like elements' compounds, so a missing competing phase is likelier than usual.", "The gap in r²SCAN is typically 20 to 30% too narrow, by our tests."], "structure": {"cell": {"a": 6.855, "b": 6.868, "c": 7.383, "beta": 110.81}, "sites": [["Ra", "2e", 0.2784, 0.25, 0.4906], ["Pd", "2a", 0, 0, 0], ["Pd", "2e", 0.5149, 0.25, 0.0106], ["S", "2e", 0.0211, 0.25, 0.7905], ["S", "2e", 0.7907, 0.25, 0.5146], ["S", "4f", 0.3655, 0.4966, 0.1362]], "relaxed_in": "r²SCAN", "starting_structure": "a guess, made by putting other elements into another crystal's structure, with its cell estimated from like compounds, by learned potentials and a fit to DFT's volumes"}, "values": {"filled_shells": {"Pd 4d": {"electrons_per_atom": 8.9, "centre_eV": -2.5, "lower_mark_eV": -5.1, "upper_mark_eV": -0.8}, "S 3p": {"electrons_per_atom": 4.6, "centre_eV": -3.05, "lower_mark_eV": -5.9, "upper_mark_eV": -0.5}}, "shares_within_0.3_eV_of_the_valence_band_top_percent": {"S 3p": 62, "Pd 4d": 31, "Ra 6d": 2, "the rest": 5}, "shares_within_0.3_eV_of_the_conduction_band_bottom_percent": {"S 3p": 45, "Pd 4d": 32, "Ra 6d": 6, "the rest": 16}, "shares_of_the_highest_filled_state_percent": {"S 3p": 66, "Pd 4d": 27, "Ra 6d": 2, "the rest": 4}, "shares_of_the_lowest_empty_state_percent": {"S 3p": 46, "Pd 4d": 31, "Ra 6d": 6, "the rest": 17}}, "ground_state": {"method": "r²SCAN", "program": "our DFT code", "energy_above_hull_meV_per_atom": 0, "magnetic_order": "none"}, "run_times": {"this_property": ["Our DFT code, r²SCAN single point with density of states, 2 runs (14 atoms, 4×4×4 k-mesh, 576-point k-mesh for the density of states): 46 s to 1.9 min each on 16 vCPUs (Intel Xeon).", "Of these, the runs added for the analysis of the shells (methods run: r²SCAN) used 12 vCPU-minutes.", "Of these, the runs added for the analysis of the band edges (methods run: r²SCAN) used 31 vCPU-minutes.", "A calculation may also rest on runs that weren't added for it."]}}